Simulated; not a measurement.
{"material": "Pnma BaBr₂(001) on Fm-3m ZrO₂(111)", "family": "junctions of semiconductors and insulators", "design": {"substrate": "ZrO2 Fm-3m", "film": "BaBr2", "fit": 1}, "method": "One abrupt interface between two stoichiometric slabs in vacuum, at 0 K, with the film strained to the substrate. Indices are on the axes of each space group's standard setting. Each crystal was relaxed beforehand in r²SCAN+rVV10 in VASP. The learned potential PET-MAD ranked its faces and endings, and with D3 chose the arrangement, and but for magnetic metals and some other magnets set the film's thinning and inner displacements and each slab's far face, which DFT holds as they are. r²SCAN+rVV10 in our DFT code (PAW, 480 eV, dipole correction) relaxed up to 6 Å on each side of the interface, and the same atoms of each slab alone, for up to three pairs of endings. The values are those of the pair with the highest work of separation less the cost of its two cuts, which is the potential's less what the bare slabs gain in DFT. Band edges are those of the unstrained bulk crystals in HSE06, plus any spin–orbit shift from r²SCAN in VASP, lined up by the atoms' potentials in each slab's middle, and followed to the interface along any field there.", "check_against_measurements": {"summary": "The valence offsets were compared with published measurements on 103 pairs, whatever face was measured, and the conduction offsets on 40, many of them derived from measured gaps. They were 0.91 and 0.93 eV off (root mean square). Half of the valence offsets were within 0.38 eV, but 19 missed by over 1 eV, and the worst by 3.9 eV. Sorted afterwards, those with a face that is said to be made neutral by a partly filled plane, or with a warning of a field, did no better than predicting no change, and those with a gap of over 6 eV were about 1.2 eV off. The work and the dipole are unchecked. About a fifth of the library was added after this comparison: most of its magnets, ordered alloys and semimetals, every crystal of over 24 atoms, and those with Pr, Nd or a noble gas.", "properties": {"valence offset": {"bar": "missed, with a mean error in a change of 0.92 eV, against a bar of 0.35 and 1.76 for predicting no change", "least_change_taken_as_resolved": "0.95 eV"}, "conduction offset": {"bar": "missed, with a mean error in a change of 0.70 eV, against a bar of 0.35 and 1.42 for predicting no change", "least_change_taken_as_resolved": "0.95 eV"}}}, "known_limit": "Our DFT code often warns that a k-mesh, which is shifted off Γ, lacks the crystal's symmetry. For 107 bulk crystals with that warning, the HSE06 gaps were within 0.1 eV of VASP's. Its effect on the slabs is untested.", "warnings": ["Nothing tests how far the two crystals would react in time, or whether this interface could be grown. Other faces, endings or oxygen contents can give very different values."], "substrate": {"formula": "ZrO2", "space_group": "Fm-3m", "lattice_lengths_A": [5.081, 5.081, 5.081], "face": "(111)", "cells_in_the_ending": 1, "outer_planes_before_relaxing": "O, Zr at 0.7 Å, O at 1.5 Å, O at 2.9 Å", "on_the_relaxed_bare_face": "each element's outermost atom lies at a depth of 0.0 Å for O and 0.8 Å for Zr", "hse06_gap_eV": 5.0, "r2scan_rvv10_gap_without_spin_orbit_coupling_eV": 3.89, "spin_orbit_coupling_included": true, "bare_ionisation_energy_eV": 7.88, "bare_electron_affinity_eV": 2.89}, "film": {"formula": "BaBr2", "space_group": "Pnma", "lattice_lengths_A": [8.241, 4.939, 9.924], "face": "(001)", "cells_in_the_ending": 1, "outer_planes_before_relaxing": "Br, Ba at 0.5 Å, Br at 1.0 Å, Br at 2.4 Å", "on_the_relaxed_bare_face": "each element's outermost atom lies at a depth of 0.0 Å for Br and 0.7 Å for Ba", "note": "The lattice lengths are the unstrained crystal's, and the bare levels the strained film's.", "hse06_gap_eV": 5.19, "r2scan_rvv10_gap_without_spin_orbit_coupling_eV": 4.68, "spin_orbit_coupling_included": true, "bare_ionisation_energy_eV": 6.63, "bare_electron_affinity_eV": 1.43}, "fit": "2 cells of BaBr₂(001) on 7 of ZrO₂(111), with [1-10] along [2-31], in 78.2 Å² and 195 atoms; the film is strained by −0.1% and −3.8% in the plane and +2.2% along its normal", "values": {"valence_offset_eV": 1.04, "conduction_offset_eV": 1.23, "work_of_separation_J_per_m2": 0.51, "shortest_distance_across_A": 2.55, "interface_dipole_eV": -0.22, "alignment": "staggered (type II), with the lower conduction edge in ZrO₂ and the higher valence edge in BaBr₂"}, "standard_errors": {}, "definitions": {"valence_offset_eV": "The film's valence edge less the substrate's.", "conduction_offset_eV": "The film's conduction edge less the substrate's.", "work_of_separation_J_per_m2": "The energy to part the interface into two relaxed slabs, with the film still strained.", "shortest_distance_across_A": "The shortest distance between an atom of the substrate and one of the film.", "interface_dipole_eV": "How far joining raises the film's levels against the substrate's, from where a common vacuum level puts them."}, "search": ["the learned potential PET-MAD, with D3's dispersion, relaxed 32 placings, and has a work of separation of 0.56 J/m² for this one", "ZrO₂ ends, before relaxing and in one cell of its face, in O, Zr at 0.7 Å, O at 1.5 Å, O at 2.9 Å", "BaBr₂ ends, before relaxing and in one cell of its face, in Br, Ba at 0.5 Å, Br at 1.0 Å, Br at 2.4 Å"], "other_endings": [], "bonding": "shortest distance across 2.55 Å (Ba–O, the film's atom first); contacts within 1.17 times their covalent radii and 0.7 Å of both atoms' shortest: Ba–O 3.8 per nm² at 2.55–2.91 Å, Br–Zr 2.6 per nm² at 2.83–3.17 Å", "structure": {"cell_A": [[-1.796, 9.334, 0.0], [-7.185, -6.223, 0.0], [0.0, 0.0, 53.76]], "symbols": "O Zr O O Zr O O Zr O O Zr O O Zr O O Zr O O Zr O O Zr O O Zr O O Zr O O Zr O O Zr O O Zr O O Zr O O Zr O O Zr O O Zr O O Zr O O Zr O O Zr O O Zr O O Zr O O Zr O O Zr O O Zr O O Zr O O Zr O O Zr O O Zr O O Zr O O Zr O O Zr O O Zr O O Zr O O Zr O O Zr O O Zr O O Zr O O Zr O O Zr O O Zr O O Zr O O Zr O O Zr O O Zr O O Zr O O Zr O O Zr O O Zr O Br Ba Br Br Ba Br Br Ba Br Br Ba Br Br Ba Br Br Ba Br Br Ba Br Br Ba Br Br Ba Br Br Ba Br Br Ba Br Br Ba Br Br Ba Br Br Ba Br Br Ba Br Br Ba Br", "substrate_atoms": 147, "positions_from_the_learned_potential_A": [[-5.39, -1.04, 6.91], [-5.39, -3.12, 7.71], [-3.59, -2.08, 8.45], [-5.39, -3.11, 9.85], [-3.6, -2.08, 10.6], [-5.39, -1.04, 11.33], [-3.59, -2.07, 12.8], [-5.39, -1.04, 13.53], [-5.39, -3.11, 14.26], [-5.39, -1.04, 15.73], [-5.39, -3.11, 16.46], [-3.59, -2.07, 17.2], [-5.39, -3.11, 18.66], [-3.59, -2.07, 19.4], [-5.39, -1.04, 20.13], [-3.59, -2.06, 21.61], [-5.34, -1.07, 22.29], [-5.21, -3.24, 23.26], [-5.44, -1.0, 24.35], [-5.43, -3.05, 25.37], [-3.62, -2.05, 25.92], [-7.18, 2.07, 6.91], [-7.19, -0.01, 7.71], [-5.39, 1.04, 8.45], [-7.18, -0.0, 9.85], [-5.39, 1.03, 10.6], [-7.18, 2.07, 11.33], [-5.39, 1.04, 12.8], [-7.19, 2.07, 13.53], [-7.19, 0.0, 14.26], [-7.19, 2.07, 15.73], [-7.19, 0.0, 16.46], [-5.39, 1.04, 17.2], [-7.19, 0.0, 18.66], [-5.39, 1.04, 19.4], [-7.19, 2.07, 20.13], [-5.44, 0.93, 21.62], [-7.16, 2.08, 22.38], [-7.37, 0.03, 23.12], [-6.77, 2.03, 24.53], [-7.16, 0.0, 25.17], [-5.31, 0.71, 26.27], [-3.59, 2.07, 6.91], [-3.59, -0.01, 7.71], [-1.79, 1.04, 8.45], [-3.59, -0.0, 9.85], [-1.8, 1.03, 10.6], [-3.59, 2.07, 11.33], [-1.8, 1.04, 12.8], [-3.59, 2.07, 13.53], [-3.59, 0.0, 14.26], [-3.59, 2.07, 15.73], [-3.59, 0.0, 16.46], [-1.8, 1.04, 17.2], [-3.59, 0.0, 18.66], [-1.8, 1.04, 19.4], [-3.59, 2.07, 20.13], [-1.7, 1.0, 21.63], [-3.66, 2.09, 22.28], [-3.55, 0.04, 23.04], [-3.82, 2.09, 24.44], [-3.69, -0.03, 25.16], [-1.87, 1.0, 25.96], [-5.39, 5.19, 6.91], [-5.39, 3.1, 7.71], [-3.59, 4.15, 8.45], [-5.39, 3.11, 9.85], [-3.6, 4.15, 10.6], [-5.39, 5.18, 11.33], [-3.59, 4.15, 12.8], [-5.39, 5.19, 13.53], [-5.39, 3.11, 14.26], [-5.39, 5.19, 15.73], [-5.39, 3.11, 16.46], [-3.59, 4.15, 17.2], [-5.39, 3.11, 18.66], [-3.59, 4.15, 19.4], [-5.39, 5.19, 20.13], [-3.55, 4.21, 21.54], [-5.37, 5.13, 22.33], [-5.39, 3.14, 22.7], [-5.0, 4.89, 24.78], [-5.38, 3.08, 25.71], [-3.48, 3.38, 26.54], [-7.18, -4.15, 6.91], [-1.8, 9.33, 7.71], [-7.18, 4.15, 8.45], [-8.98, 3.11, 9.85], [-7.19, 4.15, 10.6], [-7.18, -4.15, 11.33], [-7.19, 4.15, 12.8], [-7.19, -4.15, 13.53], [-0.0, 0.0, 14.26], [-7.19, -4.15, 15.73], [-0.0, 0.0, 16.46], [-7.19, 4.15, 17.2], [-0.0, 0.0, 18.66], [-7.19, 4.15, 19.4], [-7.19, -4.15, 20.13], [-7.28, 4.2, 21.59], [-7.16, -4.15, 22.36], [-8.88, 3.12, 23.25], [-7.3, -3.94, 24.54], [-0.04, 0.11, 25.31], [-7.3, 4.24, 25.98], [-1.79, 5.19, 6.91], [-1.8, 3.1, 7.71], [-7.18, -2.08, 8.45], [-1.8, 3.11, 9.85], [-7.19, -2.08, 10.6], [-1.8, 5.18, 11.33], [-7.19, -2.07, 12.8], [-1.8, 5.19, 13.53], [-1.8, 3.11, 14.26], [-1.8, 5.19, 15.73], [-1.8, 3.11, 16.46], [-7.19, -2.07, 17.2], [-1.8, 3.11, 18.66], [-7.19, -2.07, 19.4], [-1.8, 5.19, 20.13], [-7.13, -2.11, 21.7], [-1.84, 5.18, 22.31], [-1.94, 3.12, 23.02], [-1.87, 5.08, 24.76], [-2.05, 2.98, 25.13], [-6.82, -1.86, 26.31], [-1.79, -1.04, 6.91], [-3.59, 6.21, 7.71], [-1.79, 7.26, 8.45], [-3.59, 6.22, 9.85], [-1.8, 7.26, 10.6], [-1.8, -1.04, 11.33], [-1.8, 7.26, 12.8], [-1.8, -1.04, 13.53], [-3.59, 6.22, 14.26], [-1.8, -1.04, 15.73], [-3.59, 6.22, 16.46], [-1.8, 7.26, 17.2], [-3.59, 6.22, 18.66], [-1.8, 7.26, 19.4], [-1.8, -1.04, 20.13], [-1.83, 7.3, 21.59], [-1.78, -1.02, 22.3], [-3.57, 6.21, 23.11], [-1.83, -1.04, 24.47], [-3.54, 6.4, 25.24], [-1.67, 7.44, 25.84], [-6.89, -3.6, 46.85], [-5.62, 5.82, 46.1], [-3.49, 3.36, 46.07], [-3.18, 6.63, 44.3], [-1.09, 4.22, 44.01], [-4.98, -2.18, 43.37], [-4.09, 4.05, 41.76], [-3.8, 7.35, 41.28], [-7.72, -2.64, 40.76], [-4.37, -2.88, 39.31], [-2.89, 2.68, 38.79], [-2.6, 5.98, 38.31], [-7.09, -3.35, 36.69], [-5.59, 5.79, 36.21], [-3.47, 3.34, 35.69], [-3.23, 6.69, 34.24], [-1.11, 4.24, 33.72], [-4.99, -2.17, 33.24], [-4.07, 4.0, 31.7], [-3.73, 7.27, 30.96], [-7.63, -2.63, 30.68], [-4.37, -3.02, 28.95], [-2.86, 2.63, 28.9], [-2.53, 5.83, 28.25], [-3.3, -0.49, 46.85], [-2.03, 8.93, 46.1], [-7.08, 0.24, 46.07], [-6.77, 3.52, 44.3], [-4.68, 1.1, 44.01], [-1.39, 0.94, 43.37], [-7.69, 0.94, 41.76], [-7.4, 4.24, 41.28], [-4.13, 0.47, 40.76], [-0.77, 0.23, 39.31], [-6.48, -0.43, 38.79], [-6.2, 2.87, 38.31], [-3.5, -0.24, 36.69], [-1.99, 8.9, 36.21], [-7.06, 0.23, 35.69], [-6.82, 3.58, 34.24], [-4.7, 1.13, 33.72], [-1.4, 0.94, 33.24], [-7.63, 0.94, 31.62], [-7.42, 4.25, 31.1], [-4.06, 0.3, 30.67], [-0.65, 0.2, 28.92], [-6.38, -0.53, 28.65], [-6.06, 2.73, 28.45]], "relaxed_positions_A": [[-5.39, -1.04, 6.91], [-5.39, -3.12, 7.71], [-3.59, -2.08, 8.45], [-5.39, -3.11, 9.85], [-3.6, -2.08, 10.6], [-5.39, -1.04, 11.33], [-3.59, -2.07, 12.8], [-5.39, -1.04, 13.53], [-5.39, -3.11, 14.26], [-5.39, -1.04, 15.73], [-5.39, -3.11, 16.46], [-3.59, -2.07, 17.2], [-5.39, -3.11, 18.66], [-3.59, -2.07, 19.4], [-5.39, -1.04, 20.13], [-3.59, -2.06, 21.61], [-5.34, -1.07, 22.3], [-5.23, -3.23, 23.26], [-5.45, -0.99, 24.36], [-5.46, -3.04, 25.38], [-3.63, -2.07, 25.9], [-7.18, 2.07, 6.91], [-7.19, -0.01, 7.71], [-5.39, 1.04, 8.45], [-7.18, -0.0, 9.85], [-5.39, 1.03, 10.6], [-7.18, 2.07, 11.33], [-5.39, 1.04, 12.8], [-7.19, 2.07, 13.53], [-7.19, 0.0, 14.26], [-7.19, 2.07, 15.73], [-7.19, 0.0, 16.46], [-5.39, 1.04, 17.2], [-7.19, 0.0, 18.66], [-5.39, 1.04, 19.4], [-7.19, 2.07, 20.13], [-5.43, 0.92, 21.62], [-7.16, 2.09, 22.38], [-7.36, 0.03, 23.1], [-6.75, 2.03, 24.51], [-7.16, 0.02, 25.17], [-5.31, 0.72, 26.27], [-3.59, 2.07, 6.91], [-3.59, -0.01, 7.71], [-1.79, 1.04, 8.45], [-3.59, -0.0, 9.85], [-1.8, 1.03, 10.6], [-3.59, 2.07, 11.33], [-1.8, 1.04, 12.8], [-3.59, 2.07, 13.53], [-3.59, 0.0, 14.26], [-3.59, 2.07, 15.73], [-3.59, 0.0, 16.46], [-1.8, 1.04, 17.2], [-3.59, 0.0, 18.66], [-1.8, 1.04, 19.4], [-3.59, 2.07, 20.13], [-1.7, 1.0, 21.62], [-3.66, 2.09, 22.29], [-3.55, 0.03, 23.04], [-3.84, 2.09, 24.43], [-3.69, -0.03, 25.17], [-1.9, 1.01, 25.95], [-5.39, 5.19, 6.91], [-5.39, 3.1, 7.71], [-3.59, 4.15, 8.45], [-5.39, 3.11, 9.85], [-3.6, 4.15, 10.6], [-5.39, 5.18, 11.33], [-3.59, 4.15, 12.8], [-5.39, 5.19, 13.53], [-5.39, 3.11, 14.26], [-5.39, 5.19, 15.73], [-5.39, 3.11, 16.46], [-3.59, 4.15, 17.2], [-5.39, 3.11, 18.66], [-3.59, 4.15, 19.4], [-5.39, 5.19, 20.13], [-3.55, 4.22, 21.54], [-5.36, 5.13, 22.37], [-5.39, 3.14, 22.67], [-4.98, 4.87, 24.71], [-5.39, 3.08, 25.71], [-3.5, 3.41, 26.52], [-7.18, -4.15, 6.91], [-1.8, 9.33, 7.71], [-7.18, 4.15, 8.45], [-8.98, 3.11, 9.85], [-7.19, 4.15, 10.6], [-7.18, -4.15, 11.33], [-7.19, 4.15, 12.8], [-7.19, -4.15, 13.53], [0.0, 0.0, 14.26], [-7.19, -4.15, 15.73], [0.0, 0.0, 16.46], [-7.19, 4.15, 17.2], [0.0, 0.0, 18.66], [-7.19, 4.15, 19.4], [-7.19, -4.15, 20.13], [-7.29, 4.2, 21.59], [-7.16, -4.16, 22.37], [-8.89, 3.12, 23.26], [-7.31, -3.94, 24.55], [-0.06, 0.13, 25.34], [-7.29, 4.24, 25.95], [-1.79, 5.19, 6.91], [-1.8, 3.1, 7.71], [-7.18, -2.08, 8.45], [-1.8, 3.11, 9.85], [-7.19, -2.08, 10.6], [-1.8, 5.18, 11.33], [-7.19, -2.07, 12.8], [-1.8, 5.19, 13.53], [-1.8, 3.11, 14.26], [-1.8, 5.19, 15.73], [-1.8, 3.11, 16.46], [-7.19, -2.07, 17.2], [-1.8, 3.11, 18.66], [-7.19, -2.07, 19.4], [-1.8, 5.19, 20.13], [-7.13, -2.11, 21.69], [-1.83, 5.18, 22.33], [-1.93, 3.11, 23.02], [-1.86, 5.07, 24.72], [-2.06, 2.99, 25.13], [-6.84, -1.85, 26.3], [-1.79, -1.04, 6.91], [-3.59, 6.21, 7.71], [-1.79, 7.26, 8.45], [-3.59, 6.22, 9.85], [-1.8, 7.26, 10.6], [-1.8, -1.04, 11.33], [-1.8, 7.26, 12.8], [-1.8, -1.04, 13.53], [-3.59, 6.22, 14.26], [-1.8, -1.04, 15.73], [-3.59, 6.22, 16.46], [-1.8, 7.26, 17.2], [-3.59, 6.22, 18.66], [-1.8, 7.26, 19.4], [-1.8, -1.04, 20.13], [-1.83, 7.3, 21.58], [-1.77, -1.02, 22.32], [-3.57, 6.24, 23.11], [-1.83, -1.03, 24.49], [-3.55, 6.4, 25.24], [-1.66, 7.45, 25.81], [-6.92, -3.6, 46.8], [-5.64, 5.81, 46.06], [-3.51, 3.35, 46.03], [-3.2, 6.62, 44.26], [-1.11, 4.21, 43.96], [-5.0, -2.18, 43.32], [-4.11, 4.05, 41.71], [-3.82, 7.35, 41.23], [-7.74, -2.65, 40.72], [-4.39, -2.88, 39.26], [-2.91, 2.68, 38.75], [-2.62, 5.98, 38.27], [-7.11, -3.36, 36.64], [-5.61, 5.79, 36.16], [-3.49, 3.34, 35.65], [-3.25, 6.69, 34.19], [-1.13, 4.24, 33.67], [-5.01, -2.17, 33.2], [-4.11, 4.02, 31.66], [-3.78, 7.29, 30.97], [-7.68, -2.63, 30.63], [-4.42, -2.99, 28.92], [-2.9, 2.64, 28.88], [-2.6, 5.84, 28.21], [-3.32, -0.49, 46.8], [-2.05, 8.93, 46.06], [-7.1, 0.24, 46.03], [-6.79, 3.51, 44.26], [-4.71, 1.1, 43.96], [-1.41, 0.93, 43.32], [-7.71, 0.94, 41.71], [-7.42, 4.24, 41.23], [-4.15, 0.47, 40.72], [-0.79, 0.23, 39.26], [-6.5, -0.43, 38.75], [-6.22, 2.87, 38.27], [-3.52, -0.25, 36.64], [-2.01, 8.9, 36.16], [-7.08, 0.22, 35.65], [-6.84, 3.58, 34.19], [-4.72, 1.13, 33.67], [-1.42, 0.94, 33.2], [-7.68, 0.95, 31.58], [-7.46, 4.27, 31.1], [-4.09, 0.32, 30.63], [-0.69, 0.2, 28.84], [-6.43, -0.49, 28.66], [-6.09, 2.76, 28.43]], "largest_force_eV_per_A": 0.012}, "run_times": ["structure search with the learned potential PET-MAD and D3 (195 atoms): 523 s on 16 vCPUs (AMD EPYC).", "r²SCAN+rVV10 potentials and edges of a bulk crystal in our DFT code, 2 runs (3 to 12 atoms): 3 to 6 s each on 16 vCPUs (AMD EPYC).", "HSE06 band edges of a bulk crystal in our DFT code, 2 runs (3 to 12 atoms): 7 to 11 s each on 16 vCPUs (Intel Xeon).", "r²SCAN+rVV10 relaxation of a slab in our DFT code, 3 runs (48 to 195 atoms): 51 to 799 s each on 16 vCPUs (AMD EPYC, Intel Xeon).", "r²SCAN+rVV10 single point of a slab in our DFT code (195 atoms): 253 s on 60 vCPUs (Intel Xeon).", "r²SCAN+rVV10 single point of a slab in our DFT code, 2 runs (48 to 147 atoms): 58 to 368 s each on 16 vCPUs (Intel Xeon)."]}